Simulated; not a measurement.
{"material": "R-3 CaSnF₆(01-12) on F-43m InSb(110)", "family": "junctions of semiconductors and insulators", "design": {"substrate": "InSb", "film": "CaSnF6", "fit": 1}, "method": "One abrupt interface between two stoichiometric slabs in vacuum, at 0 K, with the film strained to the substrate. Indices are on the axes of each space group's standard setting. Each crystal was relaxed beforehand in r²SCAN+rVV10 in VASP. The learned potential PET-MAD ranked its faces and endings, and with D3 chose the arrangement, and but for magnetic metals and some other magnets set the film's thinning and inner displacements and each slab's far face, which DFT holds as they are. r²SCAN+rVV10 in our DFT code (PAW, 480 eV, dipole correction) relaxed up to 6 Å on each side of the interface, and the same atoms of each slab alone, for up to three pairs of endings. The values are those of the pair with the highest work of separation less the cost of its two cuts, which is the potential's less what the bare slabs gain in DFT. Band edges are those of the unstrained bulk crystals in HSE06, plus any spin–orbit shift from r²SCAN in VASP, lined up by the atoms' potentials in each slab's middle, and followed to the interface along any field there.", "check_against_measurements": {"summary": "The valence offsets were compared with published measurements on 103 pairs, whatever face was measured, and the conduction offsets on 40, many of them derived from measured gaps. They were 0.91 and 0.93 eV off (root mean square). Half of the valence offsets were within 0.38 eV, but 19 missed by over 1 eV, and the worst by 3.9 eV. Sorted afterwards, those with a face that is said to be made neutral by a partly filled plane, or with a warning of a field, did no better than predicting no change, and those with a gap of over 6 eV were about 1.2 eV off. The work and the dipole are unchecked. About a fifth of the library was added after this comparison: most of its magnets, ordered alloys and semimetals, every crystal of over 24 atoms, and those with Pr, Nd or a noble gas.", "properties": {"valence offset": {"bar": "missed, with a mean error in a change of 0.92 eV, against a bar of 0.35 and 1.76 for predicting no change", "least_change_taken_as_resolved": "0.95 eV"}, "conduction offset": {"bar": "missed, with a mean error in a change of 0.70 eV, against a bar of 0.35 and 1.42 for predicting no change", "least_change_taken_as_resolved": "0.95 eV"}}}, "known_limit": "Our DFT code often warns that a k-mesh, which is shifted off Γ, lacks the crystal's symmetry. For 107 bulk crystals with that warning, the HSE06 gaps were within 0.1 eV of VASP's. Its effect on the slabs is untested.", "warnings": ["Nothing tests how far the two crystals would react in time, or whether this interface could be grown. Other faces, endings or oxygen contents can give very different values."], "caution": "Some of these results are doubtful; see the notes after them.", "substrate": {"formula": "InSb", "space_group": "F-43m", "lattice_lengths_A": [6.528, 6.528, 6.528], "face": "(110)", "cells_in_the_ending": 1, "outer_planes_before_relaxing": "InSb, InSb at 2.3 Å", "on_the_relaxed_bare_face": "each element's outermost atom lies at a depth of 0.0 Å for Sb and 0.8 Å for In", "hse06_gap_eV": 0.09, "r2scan_rvv10_gap_without_spin_orbit_coupling_eV": 0.09, "spin_orbit_coupling_included": true, "bare_ionisation_energy_eV": 4.59, "bare_electron_affinity_eV": 4.5}, "film": {"formula": "CaSnF6", "space_group": "R-3", "lattice_lengths_A": [5.176, 5.176, 15.222], "face": "(01-12)", "cells_in_the_ending": 1, "outer_planes_before_relaxing": "F, F₂ at 1.2 Å, CaSn at 1.8 Å, F₂ at 2.4 Å (the cut goes through a plane of F₂, and leaves it partly filled, with F)", "on_the_relaxed_bare_face": "each element's outermost atom lies at a depth of 0.0 Å for F, 1.7 Å for Sn and 1.9 Å for Ca", "note": "The lattice lengths are the unstrained crystal's, and the bare levels the strained film's.", "hse06_gap_eV": 7.97, "r2scan_rvv10_gap_without_spin_orbit_coupling_eV": 6.47, "spin_orbit_coupling_included": true, "bare_ionisation_energy_eV": 11.28, "bare_electron_affinity_eV": 3.31}, "fit": "4 cells of CaSnF₆(01-12) on 4 of InSb(110), with [20-2-1] along [1-1-2], in 120.5 Å² and 240 atoms; the film is strained by +2.7% and −3.7% in the plane and +0.4% along its normal", "values": {"valence_offset_eV": -6.55, "conduction_offset_eV": 1.33, "work_of_separation_J_per_m2": 0.27, "shortest_distance_across_A": 2.25, "interface_dipole_eV": 0.14, "alignment": "straddling (type I), with the lower conduction edge in InSb and the higher valence edge in InSb"}, "standard_errors": {}, "definitions": {"valence_offset_eV": "The film's valence edge less the substrate's.", "conduction_offset_eV": "The film's conduction edge less the substrate's.", "work_of_separation_J_per_m2": "The energy to part the interface into two relaxed slabs, with the film still strained.", "shortest_distance_across_A": "The shortest distance between an atom of the substrate and one of the film.", "interface_dipole_eV": "How far joining raises the film's levels against the substrate's, from where a common vacuum level puts them."}, "search": ["the learned potential PET-MAD, with D3's dispersion, relaxed 32 placings, and has a work of separation of 0.36 J/m² for this one", "InSb ends, before relaxing and in one cell of its face, in InSb, InSb at 2.3 Å", "CaSnF₆ ends, before relaxing and in one cell of its face, in F, F₂ at 1.2 Å, CaSn at 1.8 Å, F₂ at 2.4 Å (the cut goes through a plane of F₂, and leaves it partly filled, with F)"], "other_endings": [], "bonding": "shortest distance across 2.25 Å (F–In, the film's atom first); contacts within 1.17 times their covalent radii and 0.7 Å of both atoms' shortest: F–In 0.8 per nm² at 2.25 Å, Ca–Sb 1.7 per nm² at 3.41–3.61 Å", "structure": {"cell_A": [[4.616, 6.528, 0.0], [-13.847, 6.528, 0.0], [0.0, 0.0, 56.0]], "symbols": "In Sb In Sb In Sb In Sb In Sb In Sb In Sb In Sb In Sb In Sb In Sb In Sb In Sb In Sb In Sb In Sb In Sb In Sb In Sb In Sb In Sb In Sb In Sb In Sb In Sb In Sb In Sb In Sb In Sb In Sb In Sb In Sb In Sb In Sb In Sb In Sb In Sb In Sb In Sb In Sb F F F Ca Sn F F F F F F Ca Sn F F F F F F Ca Sn F F F F F F Ca Sn F F F F F F Ca Sn F F F F F F Ca Sn F F F F F F Ca Sn F F F F F F Ca Sn F F F F F F Ca Sn F F F F F F Ca Sn F F F F F F Ca Sn F F F F F F Ca Sn F F F F F F Ca Sn F F F F F F Ca Sn F F F F F F Ca Sn F F F F F F Ca Sn F F F F F F Ca Sn F F F F F F Ca Sn F F F F F F Ca Sn F F F F F F Ca Sn F F F", "substrate_atoms": 80, "positions_from_the_learned_potential_A": [[-6.93, 10.26, 7.78], [-9.23, 11.63, 6.96], [-9.22, 6.47, 9.47], [-6.92, 8.11, 9.56], [-6.92, 9.79, 11.83], [-9.23, 11.42, 11.83], [-9.23, 6.53, 14.14], [-6.92, 8.16, 14.14], [-6.92, 9.79, 16.45], [-9.23, 11.42, 16.45], [-9.23, 6.53, 18.76], [-6.92, 8.16, 18.76], [-6.92, 9.79, 21.07], [-9.23, 11.42, 21.07], [-9.23, 6.53, 23.37], [-6.92, 8.16, 23.37], [-7.0, 9.64, 25.82], [-9.22, 11.4, 25.65], [-9.28, 6.84, 27.26], [-7.03, 8.17, 28.22], [-6.93, 3.73, 7.78], [-9.23, 5.1, 6.96], [-4.61, 6.47, 9.47], [-2.3, 8.11, 9.56], [-2.31, 9.79, 11.83], [-9.23, 4.9, 11.83], [-4.62, 6.53, 14.14], [-2.31, 8.16, 14.14], [-2.31, 9.79, 16.45], [-9.23, 4.9, 16.45], [-4.62, 6.53, 18.76], [-2.31, 8.16, 18.76], [-2.31, 9.79, 21.07], [-9.23, 4.9, 21.07], [-4.62, 6.53, 23.37], [-2.31, 8.16, 23.37], [-2.31, 9.65, 25.81], [-9.27, 4.69, 25.52], [-4.69, 6.74, 27.67], [-2.36, 8.25, 28.25], [2.3, 3.73, 7.78], [0.0, 5.1, 6.96], [-9.22, 13.0, 9.47], [-11.53, 8.11, 9.56], [-11.54, 9.79, 11.83], [0.0, 4.9, 11.83], [0.0, 0.0, 14.14], [-11.54, 8.16, 14.14], [-11.54, 9.79, 16.45], [0.0, 4.9, 16.45], [0.0, 0.0, 18.76], [-11.54, 8.16, 18.76], [-11.54, 9.79, 21.07], [0.0, 4.9, 21.07], [0.0, 0.0, 23.37], [-11.54, 8.16, 23.37], [-11.54, 9.79, 25.72], [0.04, 4.94, 25.67], [0.03, 0.55, 27.41], [-11.44, 8.34, 28.13], [-2.31, 3.73, 7.78], [-4.62, 5.1, 6.96], [0.01, 6.47, 9.47], [-2.3, 1.58, 9.56], [-2.31, 3.26, 11.83], [-4.62, 4.9, 11.83], [0.0, 6.53, 14.14], [-2.31, 1.63, 14.14], [-2.31, 3.26, 16.45], [-4.62, 4.9, 16.45], [0.0, 6.53, 18.76], [-2.31, 1.63, 18.76], [-2.31, 3.26, 21.07], [-4.62, 4.9, 21.07], [0.0, 6.53, 23.37], [-2.31, 1.63, 23.37], [-2.26, 3.28, 25.72], [-4.64, 4.81, 25.61], [0.08, 7.01, 27.61], [-2.23, 1.98, 28.2], [-1.55, 4.85, 49.04], [-6.08, 5.4, 47.81], [-3.19, 6.99, 47.98], [-5.24, 7.39, 47.25], [-7.55, 4.11, 47.35], [-6.15, 2.93, 46.57], [-3.28, 4.53, 46.84], [-7.63, 4.93, 45.55], [-4.79, 6.81, 45.19], [-2.14, 3.96, 43.94], [-4.97, 4.05, 44.04], [-7.09, 4.4, 43.41], [-4.78, 7.66, 43.41], [-3.43, 6.38, 42.78], [-6.25, 6.45, 42.86], [-3.54, 3.58, 41.61], [-6.52, 3.77, 41.33], [-4.97, 5.8, 40.09], [-7.78, 5.87, 40.16], [-4.12, 7.85, 39.53], [-6.43, 4.58, 39.53], [-5.08, 3.3, 38.91], [-2.13, 5.0, 38.98], [-6.35, 5.4, 37.73], [-3.56, 7.22, 37.45], [-2.0, 9.25, 36.21], [-3.67, 4.42, 36.29], [-5.78, 4.77, 35.65], [-3.47, 8.03, 35.66], [-7.87, 5.16, 34.97], [-4.94, 6.85, 35.06], [-2.27, 3.81, 33.79], [-5.4, 4.47, 33.39], [-3.77, 6.35, 32.02], [-6.65, 6.38, 31.68], [-2.86, 8.38, 31.75], [-5.16, 5.05, 31.53], [-3.78, 3.67, 31.24], [-6.58, 3.77, 31.03], [-4.91, 5.56, 29.62], [-8.47, 8.12, 49.04], [0.84, 2.14, 47.81], [-10.11, 10.25, 47.98], [1.68, 4.13, 47.25], [-0.62, 0.85, 47.35], [-13.07, 6.2, 46.57], [-10.2, 7.79, 46.84], [-0.7, 1.67, 45.55], [2.14, 3.55, 45.19], [-9.06, 7.23, 43.94], [-11.89, 7.32, 44.04], [-0.16, 1.13, 43.41], [2.14, 4.4, 43.41], [-10.35, 9.64, 42.78], [0.68, 3.18, 42.86], [-10.46, 6.85, 41.61], [-13.45, 7.03, 41.33], [-11.89, 9.06, 40.09], [-0.86, 2.6, 40.16], [2.8, 4.58, 39.53], [0.49, 1.32, 39.53], [-12.01, 6.56, 38.91], [-9.05, 8.26, 38.98], [0.58, 2.14, 37.73], [-10.48, 10.48, 37.45], [-8.93, 12.51, 36.21], [-10.59, 7.68, 36.29], [-12.7, 8.03, 35.65], [-10.39, 11.3, 35.66], [-1.03, 1.75, 35.14], [2.04, 3.53, 35.03], [-9.15, 7.3, 33.88], [-12.0, 7.14, 33.68], [-10.78, 9.03, 32.18], [0.21, 2.5, 33.0], [-9.69, 10.97, 32.19], [-12.41, 7.9, 31.92], [-11.0, 6.84, 30.99], [-13.77, 6.52, 31.44], [0.5, 2.39, 30.51], [4.22, 6.49, 49.04], [-0.32, 7.03, 47.81], [-2.03, 2.09, 47.98], [-4.09, 2.49, 47.25], [-1.78, 5.74, 47.35], [-0.38, 4.56, 46.57], [2.49, 6.16, 46.84], [-1.86, 6.56, 45.55], [-3.63, 1.91, 45.19], [3.63, 5.59, 43.94], [0.8, 5.69, 44.04], [-1.32, 6.03, 43.41], [-3.63, 2.77, 43.41], [-2.28, 1.48, 42.78], [-0.48, 8.08, 42.86], [2.23, 5.22, 41.61], [-0.75, 5.4, 41.33], [0.8, 7.43, 40.09], [-2.01, 7.5, 40.16], [-2.97, 2.95, 39.53], [-0.66, 6.22, 39.53], [0.69, 4.93, 38.91], [3.64, 6.63, 38.98], [-0.58, 7.03, 37.73], [-2.4, 2.32, 37.45], [-0.85, 4.35, 36.21], [2.1, 6.05, 36.29], [-0.01, 6.4, 35.65], [-2.32, 3.14, 35.66], [-2.12, 6.76, 34.97], [-3.82, 1.96, 35.07], [3.41, 5.63, 33.87], [0.45, 5.81, 33.51], [1.95, 7.46, 31.74], [-0.78, 7.56, 31.68], [-1.7, 2.91, 31.8], [0.55, 6.1, 31.58], [2.02, 4.79, 31.41], [-0.98, 4.9, 31.32], [0.53, 6.12, 29.6], [-2.7, 9.75, 49.04], [-7.24, 10.3, 47.81], [-8.96, 5.35, 47.98], [-11.01, 5.76, 47.25], [-8.7, 9.01, 47.35], [-7.3, 7.83, 46.57], [-4.43, 9.43, 46.84], [-8.78, 9.83, 45.55], [-10.56, 5.18, 45.19], [-3.29, 8.86, 43.94], [-6.12, 8.95, 44.04], [-8.24, 9.29, 43.41], [-10.55, 6.03, 43.41], [-9.2, 4.75, 42.78], [-7.4, 11.34, 42.86], [-4.69, 8.48, 41.61], [-7.68, 8.66, 41.33], [-6.12, 10.7, 40.09], [-8.94, 10.76, 40.16], [-9.89, 6.21, 39.53], [-7.59, 9.48, 39.53], [-6.24, 8.19, 38.91], [-3.28, 9.89, 38.98], [-7.5, 10.3, 37.73], [-9.33, 5.59, 37.45], [-7.77, 7.62, 36.21], [-4.82, 9.32, 36.29], [-6.93, 9.66, 35.65], [-9.24, 6.4, 35.66], [-9.04, 10.11, 34.79], [-10.66, 5.16, 35.08], [-3.37, 8.86, 33.84], [-6.23, 9.13, 33.5], [-9.34, 4.74, 32.14], [-7.53, 11.31, 32.62], [-8.85, 6.93, 31.78], [-6.27, 10.06, 31.77], [-4.98, 8.73, 31.07], [-8.06, 9.07, 31.47], [-6.51, 10.82, 30.01]], "relaxed_positions_A": [[-6.93, 10.26, 7.78], [-9.23, 11.63, 6.96], [-9.22, 6.47, 9.47], [-6.92, 8.11, 9.56], [-6.92, 9.79, 11.83], [-9.23, 11.42, 11.83], [-9.23, 6.53, 14.14], [-6.92, 8.16, 14.14], [-6.92, 9.79, 16.45], [-9.23, 11.42, 16.45], [-9.23, 6.53, 18.76], [-6.92, 8.16, 18.76], [-6.92, 9.79, 21.07], [-9.23, 11.42, 21.07], [-9.23, 6.53, 23.37], [-6.92, 8.16, 23.37], [-7.02, 9.66, 25.79], [-9.22, 11.43, 25.69], [-9.27, 6.85, 27.31], [-7.01, 8.2, 28.22], [-6.93, 3.73, 7.78], [-9.23, 5.1, 6.96], [-4.61, 6.47, 9.47], [-2.3, 8.11, 9.56], [-2.31, 9.79, 11.83], [-9.23, 4.9, 11.83], [-4.62, 6.53, 14.14], [-2.31, 8.16, 14.14], [-2.31, 9.79, 16.45], [-9.23, 4.9, 16.45], [-4.62, 6.53, 18.76], [-2.31, 8.16, 18.76], [-2.31, 9.79, 21.07], [-9.23, 4.9, 21.07], [-4.62, 6.53, 23.37], [-2.31, 8.16, 23.37], [-2.33, 9.69, 25.77], [-9.29, 4.72, 25.57], [-4.67, 6.76, 27.62], [-2.37, 8.27, 28.22], [2.3, 3.73, 7.78], [0.0, 5.1, 6.96], [-9.22, 13.0, 9.47], [-11.53, 8.11, 9.56], [-11.54, 9.79, 11.83], [0.0, 4.9, 11.83], [0.0, 0.0, 14.14], [-11.54, 8.16, 14.14], [-11.54, 9.79, 16.45], [0.0, 4.9, 16.45], [0.0, 0.0, 18.76], [-11.54, 8.16, 18.76], [-11.54, 9.79, 21.07], [0.0, 4.9, 21.07], [0.0, 0.0, 23.37], [-11.54, 8.16, 23.37], [-11.53, 9.8, 25.69], [0.04, 4.95, 25.68], [0.05, 0.55, 27.49], [-11.42, 8.4, 28.15], [-2.31, 3.73, 7.78], [-4.62, 5.1, 6.96], [0.01, 6.47, 9.47], [-2.3, 1.58, 9.56], [-2.31, 3.26, 11.83], [-4.62, 4.9, 11.83], [0.0, 6.53, 14.14], [-2.31, 1.63, 14.14], [-2.31, 3.26, 16.45], [-4.62, 4.9, 16.45], [0.0, 6.53, 18.76], [-2.31, 1.63, 18.76], [-2.31, 3.26, 21.07], [-4.62, 4.9, 21.07], [0.0, 6.53, 23.37], [-2.31, 1.63, 23.37], [-2.25, 3.29, 25.68], [-4.64, 4.81, 25.62], [0.08, 7.05, 27.56], [-2.23, 2.01, 28.19], [-1.54, 4.8, 48.94], [-6.07, 5.35, 47.72], [-3.17, 6.94, 47.89], [-5.23, 7.34, 47.16], [-7.53, 4.06, 47.26], [-6.13, 2.88, 46.48], [-3.26, 4.48, 46.75], [-7.61, 4.88, 45.46], [-4.77, 6.76, 45.1], [-2.13, 3.91, 43.85], [-4.95, 4.0, 43.95], [-7.07, 4.35, 43.32], [-4.77, 7.61, 43.32], [-3.42, 6.33, 42.69], [-6.23, 6.4, 42.76], [-3.53, 3.53, 41.52], [-6.51, 3.72, 41.24], [-4.95, 5.75, 39.99], [-7.77, 5.82, 40.07], [-4.11, 7.8, 39.44], [-6.42, 4.53, 39.44], [-5.07, 3.25, 38.81], [-2.12, 4.95, 38.89], [-6.33, 5.35, 37.64], [-3.54, 7.17, 37.36], [-1.99, 9.2, 36.12], [-3.65, 4.37, 36.19], [-5.76, 4.72, 35.56], [-3.46, 7.98, 35.56], [-7.87, 5.08, 34.93], [-4.95, 6.8, 35.03], [-2.25, 3.74, 33.72], [-5.32, 4.43, 33.38], [-3.75, 6.34, 32.01], [-6.58, 6.38, 31.77], [-2.87, 8.36, 31.6], [-5.13, 5.04, 31.51], [-3.77, 3.65, 31.22], [-6.61, 3.81, 31.08], [-4.93, 5.56, 29.62], [-8.46, 8.07, 48.94], [0.85, 2.09, 47.72], [-10.1, 10.2, 47.89], [1.69, 4.08, 47.16], [-0.61, 0.8, 47.26], [-13.06, 6.15, 46.48], [-10.19, 7.74, 46.75], [-0.69, 1.62, 45.46], [2.15, 3.5, 45.1], [-9.05, 7.18, 43.85], [-11.88, 7.27, 43.95], [-0.15, 1.08, 43.32], [2.16, 4.35, 43.32], [-10.34, 9.59, 42.69], [0.69, 3.13, 42.76], [-10.45, 6.8, 41.52], [-13.43, 6.98, 41.24], [-11.88, 9.01, 39.99], [-0.85, 2.55, 40.07], [2.81, 4.53, 39.44], [0.5, 1.27, 39.44], [-11.99, 6.51, 38.81], [-9.04, 8.21, 38.89], [0.59, 2.09, 37.64], [-10.47, 10.43, 37.36], [-8.91, 12.46, 36.12], [-10.58, 7.63, 36.19], [-12.69, 7.98, 35.56], [-10.38, 11.25, 35.56], [-1.03, 1.67, 35.14], [2.0, 3.51, 35.03], [-9.12, 7.21, 33.79], [-11.99, 7.14, 33.6], [-10.84, 9.16, 32.22], [0.16, 2.44, 33.0], [-9.68, 11.01, 31.86], [-12.39, 7.97, 31.86], [-10.93, 6.9, 31.04], [-13.69, 6.57, 31.3], [0.46, 2.52, 30.54], [4.23, 6.44, 48.94], [-0.3, 6.98, 47.72], [-2.02, 2.04, 47.89], [-4.08, 2.44, 47.16], [-1.76, 5.69, 47.26], [-0.36, 4.51, 46.48], [2.51, 6.11, 46.75], [-1.84, 6.51, 45.46], [-3.62, 1.86, 45.1], [3.64, 5.54, 43.85], [0.82, 5.64, 43.95], [-1.3, 5.98, 43.32], [-3.61, 2.72, 43.32], [-2.26, 1.43, 42.69], [-0.46, 8.03, 42.76], [2.24, 5.17, 41.52], [-0.74, 5.35, 41.24], [0.82, 7.38, 39.99], [-2.0, 7.45, 40.07], [-2.96, 2.9, 39.44], [-0.65, 6.17, 39.44], [0.7, 4.88, 38.81], [3.65, 6.58, 38.89], [-0.56, 6.98, 37.64], [-2.39, 2.27, 37.36], [-0.84, 4.3, 36.12], [2.12, 6.0, 36.19], [0.01, 6.35, 35.56], [-2.3, 3.09, 35.56], [-2.12, 6.68, 34.95], [-3.83, 1.91, 35.05], [3.51, 5.48, 33.75], [0.53, 5.74, 33.5], [1.96, 7.5, 31.85], [-0.77, 7.62, 31.84], [-1.66, 2.93, 31.63], [0.55, 6.16, 31.58], [2.01, 4.87, 31.3], [-1.01, 4.98, 31.39], [0.46, 6.23, 29.63], [-2.69, 9.7, 48.94], [-7.22, 10.25, 47.72], [-8.94, 5.3, 47.89], [-11.0, 5.71, 47.16], [-8.69, 8.96, 47.26], [-7.29, 7.78, 46.48], [-4.42, 9.38, 46.75], [-8.77, 9.78, 45.46], [-10.54, 5.13, 45.1], [-3.28, 8.81, 43.85], [-6.11, 8.9, 43.95], [-8.23, 9.24, 43.32], [-10.54, 5.98, 43.32], [-9.19, 4.7, 42.69], [-7.39, 11.29, 42.76], [-4.68, 8.43, 41.52], [-7.66, 8.61, 41.24], [-6.11, 10.65, 39.99], [-8.92, 10.71, 40.07], [-9.88, 6.16, 39.44], [-7.57, 9.43, 39.44], [-6.22, 8.14, 38.81], [-3.27, 9.84, 38.89], [-7.49, 10.25, 37.64], [-9.31, 5.54, 37.36], [-7.76, 7.57, 36.12], [-4.81, 9.27, 36.19], [-6.92, 9.61, 35.56], [-9.22, 6.35, 35.56], [-9.04, 9.95, 34.91], [-10.66, 5.12, 35.04], [-3.34, 8.79, 33.76], [-6.21, 9.08, 33.46], [-9.4, 4.72, 32.11], [-7.6, 11.22, 32.7], [-8.77, 6.85, 31.66], [-6.33, 10.05, 31.75], [-5.02, 8.77, 31.02], [-8.11, 9.03, 31.48], [-6.74, 10.93, 30.09]], "largest_force_eV_per_A": 0.076}, "notes_on_the_results": {"warnings": ["r²SCAN inverts InSb's bands, at least with spin–orbit coupling, so its shifts are those of its p and s levels at Γ, which were told apart once beforehand. Its edges are less sure for that.", "CaSnF₆'s bare levels, and so the dipole, are those of its partly filled plane, and may be far from a real surface's. So may the line-up, where the crystals hardly bond.", "The joined cell has rearranged, moving an atom of F in CaSnF₆ by 1.6 Å, and another search could end elsewhere.", "Alone, the slab of CaSnF₆ has rearranged, moving an atom of F by 1.5 Å, much as in the joined cell. Its bare levels are that slab's, and the work is measured against it."]}, "run_times": ["structure search with the learned potential PET-MAD and D3 (240 atoms): 524 s on 16 vCPUs (Intel Xeon).", "r²SCAN+rVV10 potentials and edges of a bulk crystal in our DFT code, 2 runs (2 to 8 atoms): 5 to 6 s each on 16 vCPUs (AMD EPYC).", "HSE06 band edges of a bulk crystal in our DFT code, 2 runs (2 to 8 atoms): 6 to 7 s each on 16 vCPUs (AMD EPYC).", "r²SCAN+rVV10 relaxation of a slab in our DFT code, 3 runs (80 to 240 atoms): 323 to 2,150 s each on 16 vCPUs (Intel Xeon).", "r²SCAN+rVV10 single point of a slab in our DFT code (240 atoms): 242 s on 60 vCPUs (Intel Xeon).", "r²SCAN+rVV10 single point of a slab in our DFT code, 2 runs (80 to 160 atoms): 130 to 241 s each on 16 vCPUs (Intel Xeon)."]}